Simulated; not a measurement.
{"subject": "a clean grain boundary", "material": "C (diamond)", "boundary": "Σ9 (221)[1-10] symmetric tilt boundary", "method": "Plane-wave PAW DFT in our DFT code, at 0 K, without vibrations or spin–orbit coupling. The cell is a periodic bicrystal of 68 atoms, with two equivalent boundaries about 10 Å apart. r²SCAN relaxed its atoms (to 0.01 eV/Å, from a shaken start in place of the program's test for saddles) and its third vector, with the other two held at r²SCAN's bulk lattice. The boundary's energy is the bicrystal's excess over the perfect crystal, on the same k-points in the plane. The work of separation is the energy to part one boundary into two faces in the same repeat, so it has no plastic work and no larger reconstruction. The faces are as the cut leaves them, and may keep part of the boundary. r²SCAN relaxed the faces on a coarser mesh, and their energy is on the bicrystal's. The values in HSE06 and PBEsol are single points on r²SCAN's structures, scaled evenly to each method's own bulk volume. The bicrystal's mesh has 24 k-points (16 in HSE06), a Gaussian smearing of 0.01 eV is extrapolated to none, and the smooth cutoff's middle is 450 eV in r²SCAN, 390 eV in HSE06 and 450 eV in PBEsol. The search for lower electronic states was on for these energies.", "search": "Potentials only proposed the structures. 670 trials, many with annealing, varied the grains' slide and the boundary's number of atoms, in repeats of up to 2 coincidence cells. Most ran on Tersoff's and Kumagai's potentials for silicon, scaled to this lattice, and the learned potential PET-MAD ranked the best. The first two searches, which were independent, ended on the same energy. No other form came close on the potential, and r²SCAN relaxed this one. The cut is the weakest that the potential found among 63 flat and wavy ones, with the two weakest compared in r²SCAN.", "lab_check": "Our energies of semiconductors' boundaries have no lab check, as we found no usable measurement in Si or Ge.", "our_tests": "These are of samples from all our crystals. Of 62 boundaries searched again, about three times as long and from other seeds, 4 fell by 3 to 5% in energy and no other by over 1%. In 30, grains 1.7 times as thick changed the energy by 1.3% on average (at most 6.5%), and the excess volume by 0.03 Å (10% of its mean). Relaxing 13 again, with no symmetry and the program's own tolerances and test for saddles, left 12 within 0.5%, while one grain of the other transformed. On six, VASP's r²SCAN was within 3% of our DFT code's in the work of separation, and in the energy within 4%, or 0.003 J/m² for a twin of 0.02.", "doubts": ["Its work of separation is an upper bound, as a larger repeat or a further search may find a weaker cut.", "Some of these results are doubtful; see the notes after them."], "geometry": {"relation": "The upper grain is the lower one turned by 180° about the boundary's normal.", "disorientation_deg": 38.9, "lower_grain's_directions": {"x": "[1-10]", "y": "[11-4]"}, "r²SCAN_lattice_constants_A": [3.56, 3.56, 3.56], "in_series": ["symmetric tilt about [1-10], at 141.1° (the tilt angle, which is 0° on (001))", "the misorientation of the (114) twin, on other planes through [1-10], at 90.0° (the plane's inclination to (114))"]}, "boundary_energy_J_m2": {"r²SCAN": 1.298, "HSE06": 1.298, "PBEsol": 1.235}, "work_of_separation_J_m2": {"r²SCAN": 7.58, "HSE06": 8.76, "PBEsol": 8.65}, "agreement": "The methods agree on the sign of the boundary's energy, and span 5% of r²SCAN's value. The methods agree on the sign of the work of separation, and span 16% of r²SCAN's value.", "in_the_RPA": {"method": "The RPA on r²SCAN's orbitals, structure and lattice, with a screening cutoff of 400 eV, beside r²SCAN on the same coarse mesh. Its convergence wasn't tested.", "mesh": [5, 2, 1], "boundary_energy_J_m2": {"RPA": 1.317, "r²SCAN": 1.299}}, "r²SCAN_plain_faces": {"about": "r²SCAN relaxed the perfect crystal's slab, 14 Å thick or more and in its smallest repeat, at the flat cut on this plane that the potential found weakest. Where the grains' planes differ, it's the mean of their two slabs. The work to those faces is the work of that cleaving less the boundary's energy.", "work_of_cleaving_the_perfect_crystal_J_m2": 9.15, "work_of_separation_to_those_faces_J_m2": 7.85}, "r²SCAN_form": {"about": "A bond joins atoms within 1.93 Å. An atom is disturbed if its nearest shells, of twelve or more atoms, lie, as a root mean square, over a tenth of the shortest bond from their places in either grain. A hole's radius is the distance from its middle to the nearest nucleus. Counts are for one boundary.", "excess_volume_A3_per_A2": 0.07, "repeat_in_coincidence_cells": 1, "repeat's_area_A2": 19.0, "the_boundary's_plane_is": "a glide plane", "disturbed_atoms_per_nm2": 84.2, "net_bonds_missing_per_nm2": 0.0, "bonds_cut_in_separation_per_nm2": 21.0, "shortest_distances_A": {"bicrystal": {"C–C": 1.49}, "bulk": {"C–C": 1.54}}, "roomiest_hole's_radius_A": {"bicrystal": 1.73, "bulk": 1.54}}, "r²SCAN_sites": {"about": "The 8 most disturbed of the boundary's unlike sites, and then the bulk's.", "columns": ["element", "height_over_the_boundary_A", "in_each_repeat", "bonds", "shortest_bond_A", "mean_bond_A", "voronoi_volume_A3", "bader_charge_e"], "rows": [["C", 0.18, 2, 4, 1.49, 1.54, 5.7, 0.0], ["C", 0.83, 2, 4, 1.51, 1.53, 5.6, -0.01], ["C", 0.44, 2, 4, 1.54, 1.55, 5.8, -0.01], ["C", 1.39, 2, 4, 1.53, 1.55, 6.0, -0.03], ["C", 1.78, 2, 4, 1.49, 1.52, 5.3, 0.01], ["C", 1.06, 2, 4, 1.49, 1.53, 5.6, 0.02], ["C", 2.18, 2, 4, 1.54, 1.55, 5.8, 0.01], ["C", 1.89, 2, 4, 1.54, 1.55, 5.8, 0.01], ["C", "bulk", null, 4, 1.54, 1.54, 5.6, 0.0]]}, "band_edges_eV": {"about": "The bicrystal's levels are of its sampled k-points alone, which can miss their extremes by tenths of an eV, and a level within about 0.05 eV of an edge can't be told from it. The grains' edges are the perfect crystal's, aligned by the potentials at the atoms in their middles, and where the grains differ, the edge nearer to midgap is taken, and their offset alone narrows the cell's gap. A level beyond its edge, or a gap wider than the crystal's, comes from that sampling or the thin grains, and means only that no level was found in the gap there.", "r²SCAN": {"gap": 4.48, "the_perfect_crystal's_gap": 4.36, "highest_filled_level_over_the_valence_edge": -0.18, "lowest_empty_level_over_the_conduction_edge": -0.06}, "HSE06": {"gap": 5.51, "the_perfect_crystal's_gap": 5.36, "highest_filled_level_over_the_valence_edge": -0.19, "lowest_empty_level_over_the_conduction_edge": -0.04}, "PBEsol": {"gap": 4.18, "the_perfect_crystal's_gap": 4.04, "highest_filled_level_over_the_valence_edge": -0.17, "lowest_empty_level_over_the_conduction_edge": -0.03}}, "r²SCAN_structure": {"about": "The relaxed bicrystal, in Cartesian Å. One boundary lies at z = 10.15, and the other at about 0.", "cell": [[2.517, 0.0, 0.0], [0.0, 7.552, 0.0], [0.0, 0.0, 20.309]], "atoms": ["C 1.89 0.77 0.18", "C 0.63 7.46 0.44", "C 0.63 2.80 0.83", "C 1.89 1.97 1.06", "C 1.89 4.76 1.39", "C 0.63 3.97 1.78", "C 0.63 6.93 1.89", "C 1.89 6.09 2.18", "C 1.89 1.49 2.55", "C 0.63 0.63 2.82", "C 0.63 3.56 3.21", "C 1.89 2.72 3.48", "C 1.89 5.67 3.71", "C 0.63 4.83 4.05", "C 0.63 0.21 4.31", "C 1.89 6.92 4.61", "C 1.89 2.31 4.94", "C 0.63 1.47 5.21", "C 0.63 4.41 5.55", "C 1.89 3.57 5.84", "C 1.89 6.50 6.10", "C 0.63 5.66 6.44", "C 0.63 1.05 6.67", "C 1.89 0.22 6.94", "C 1.89 3.14 7.33", "C 0.63 2.29 7.61", "C 0.63 5.24 7.97", "C 1.89 4.40 8.26", "C 1.89 7.36 8.37", "C 0.63 6.57 8.76", "C 0.63 1.80 9.09", "C 1.89 0.98 9.33", "C 1.89 3.87 9.71", "C 0.63 3.01 9.97", "C 0.63 6.78 10.33", "C 1.89 0.09 10.59", "C 1.89 4.75 10.98", "C 0.63 5.58 11.22", "C 0.63 2.79 11.55", "C 1.89 3.58 11.94", "C 1.89 0.62 12.04", "C 0.63 1.47 12.33", "C 0.63 6.07 12.70", "C 1.89 6.92 12.98", "C 1.89 3.99 13.36", "C 0.63 4.83 13.64", "C 0.63 1.89 13.87", "C 1.89 2.72 14.21", "C 1.89 7.34 14.47", "C 0.63 0.64 14.76", "C 0.63 5.25 15.09", "C 1.89 6.08 15.37", "C 1.89 3.14 15.70", "C 0.63 3.98 16.00", "C 0.63 1.06 16.26", "C 1.89 1.89 16.59", "C 1.89 6.50 16.83", "C 0.63 7.34 17.10", "C 0.63 4.41 17.49", "C 1.89 5.26 17.76", "C 1.89 2.31 18.13", "C 0.63 3.15 18.42", "C 0.63 0.20 18.53", "C 1.89 0.98 18.92", "C 1.89 5.75 19.24", "C 0.63 6.58 19.48", "C 0.63 3.68 19.87", "C 1.89 4.55 20.13"]}, "notes_on_the_results": {"doubts": ["On average its cut runs about 2 Å to one side of the boundary's plane, so one face may keep most or all of the boundary.", "In r²SCAN, HSE06 and PBEsol the cleaved cell is spin-polarised."]}, "run_times": ["search for the boundary's low forms, on Tersoff's potential for silicon (in LAMMPS) and the learned potential PET-MAD: 282 s on 16 vCPUs (Intel Xeon).", "search for the boundary's low forms, on Kumagai's potential for silicon (in LAMMPS) and the learned potential PET-MAD: 265 s on 16 vCPUs (Intel Xeon).", "r²SCAN relaxation of the bulk, in our DFT code (2 atoms): 4 s on 16 vCPUs (AMD EPYC).", "r²SCAN relaxation of one form of the boundary, with single points of it and of the perfect crystal, in our DFT code (68 atoms): 37 s on 16 vCPUs (AMD EPYC 9755).", "r²SCAN single points of the bicrystal and the perfect crystal, in our DFT code (68 atoms): 57 s on 16 vCPUs (Intel Xeon).", "search for the weakest cut, on the learned potential PET-MAD (68 atoms): 53 s on 16 vCPUs (Intel Xeon).", "r²SCAN relaxation and single point of the cleaved cell, in our DFT code, 3 runs (48 to 68 atoms): 306 to 830 s each on 16 vCPUs (AMD EPYC 9755, AMD EPYC 9R45, Intel Xeon).", "HSE06 relaxation of the bulk, in our DFT code (2 atoms): 16 s on 16 vCPUs (AMD EPYC).", "HSE06 single points of the bicrystal and the perfect crystal, in our DFT code (68 atoms): 19 s on one H100.", "HSE06 single point of the cleaved cell, in our DFT code (68 atoms): 44 s on one H100.", "PBEsol relaxation of the bulk, in our DFT code (2 atoms): 5 s on 16 vCPUs (AMD EPYC).", "PBEsol single points of the bicrystal and the perfect crystal, in our DFT code (68 atoms): 34 s on 16 vCPUs (Intel Xeon).", "PBEsol single point of the cleaved cell, in our DFT code (68 atoms): 245 s on 16 vCPUs (Intel Xeon).", "search for the perfect crystal's weakest flat cut, on the learned potential PET-MAD (48 atoms): 27 s on 8 vCPUs (AMD EPYC).", "r²SCAN and RPA single points of the bicrystal and the perfect crystal, in our DFT code (68 atoms): 31 s on one H100."]}